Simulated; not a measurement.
{"material": "Cmcm CaAg(001) on P2₁3 RuSi(110)", "family": "metals on semiconductors and insulators", "design": {"substrate": "RuSi", "film": "CaAg", "fit": 1}, "method": "One abrupt interface between two stoichiometric slabs in vacuum, at 0 K, with the film strained to the substrate. Indices are on the axes of each space group's standard setting. Each crystal was relaxed beforehand in r²SCAN+rVV10 in VASP. The learned potential PET-MAD ranked its faces and endings, and with D3 chose the arrangement, and but for magnetic metals and some other magnets set the film's thinning and inner displacements and each slab's far face, which DFT holds as they are. r²SCAN+rVV10 in our DFT code (PAW, 480 eV, dipole correction) relaxed up to 6 Å on each side of the interface, and the same atoms of each slab alone, for up to three pairs of endings. The values are those of the pair with the highest work of separation less the cost of its two cuts, which is the potential's less what the bare slabs gain in DFT. Band edges are those of the unstrained bulk crystals in HSE06, plus any spin–orbit shift from r²SCAN in VASP, lined up by the atoms' potentials in each slab's middle, and followed to the interface along any field there.", "check_against_measurements": {"summary": "The barriers were compared with published measurements on 249 pairs, whatever face was measured and with a pair's two barriers related by its measured gap, and were 0.45 eV off for electrons and 0.53 for holes (root mean square), with the largest misses on wide gaps. Their differences between two substrates under one metal beat predicting none, though for electrons only narrowly without the gaps of over 5 eV, but those between two metals on one substrate didn't: they were 0.44 eV off against 0.38, though 70% of those measured at 0.2 eV or more had the right sign. The works were compared with those of 62 pairs, mostly from liquid drops on ceramics or glass and then raised by 28% (the median by which the solid metals' calculated surface energies exceed their liquids' measured surface tensions), and were 0.76 J/m² too high on average, most of all on nitrides, SiC and diamond, and their differences were worse than predicting none (1.04 against 0.54 J/m²). The dipole is unchecked. Where two metals' barriers were calculated to differ by 0.65 eV or more, the measured difference was typically a third of that, so a ranking of metals is the calculation's, and may not hold in real contacts. The 25 electron barriers that were calculated at 0.6 eV or less, with 1.5 eV or more for holes, were 0.5 eV too low on average. About a fifth of the library was added after this comparison: most of its magnets, ordered alloys and semimetals, every crystal of over 24 atoms, and those with Pr, Nd or a noble gas. Eleven electron barriers with those metals, seven of them Cr's, were then 0.77 eV off, or 0.43 without Cr on BN, which was 2.2 eV too low. Three more were stopped unfinished.", "properties": {"electron barrier": {"bar": "missed, with an error in a change of substrate of 0.63 eV, against a bar of 0.40 and 1.31 for predicting no change", "least_change_taken_as_resolved": "0.65 eV"}, "hole barrier": {"bar": "missed, with an error in a change of substrate of 0.80 eV, against a bar of 0.40 and 1.71 for predicting no change", "least_change_taken_as_resolved": "0.8 eV"}}, "failed": {"a barrier's change between two metals on one substrate": "an error of 0.44 eV, against a bar of 0.40 and 0.38 for predicting no change", "work of separation": "an error in a change of 1.04 J/m², against a bar of 0.45 and 0.54 for predicting no change"}}, "known_limit": "Against measurements of liquid metals on crystals with a gap, this method's works of separation did worse than predicting no change. They are those of ideal, clean faces, and can be many times the measured ones, above all on diamond, SiC and nitrides.", "warnings": ["Nothing tests how far the two crystals would react in time, or whether this interface could be grown. Other faces, endings or oxygen contents can give very different values."], "caution": "Some of these results are doubtful; see the notes after them.", "substrate": {"formula": "RuSi", "space_group": "P2_13", "lattice_lengths_A": [4.701, 4.701, 4.701], "face": "(110)", "cells_in_the_ending": 1, "outer_planes_before_relaxing": "Si, RuSi at 0.6 Å, Ru₂ at 1.4 Å, RuSi at 2.2 Å", "on_the_relaxed_bare_face": "each element's outermost atom lies at a depth of 0.0 Å for Si and 0.5 Å for Ru", "hse06_gap_eV": 0.7, "r2scan_rvv10_gap_without_spin_orbit_coupling_eV": 0.3, "spin_orbit_coupling_included": true, "bare_ionisation_energy_eV": 5.49, "bare_electron_affinity_eV": 4.79}, "film": {"formula": "CaAg", "space_group": "Cmcm", "lattice_lengths_A": [3.979, 11.276, 4.695], "face": "(001)", "cells_in_the_ending": 1, "outer_planes_before_relaxing": "CaAg, CaAg at 2.3 Å", "on_the_relaxed_bare_face": "each element's outermost atom lies at a depth of 0.0 Å for Ca and 0.0 Å for Ag", "note": "The lattice lengths are the unstrained crystal's, and the bare levels the strained film's.", "bare_work_function_eV": 3.12}, "fit": "4 cells of CaAg(001) on 3 of RuSi(110), with [100] along [1-11], in 93.8 Å² and 208 atoms; the film is strained by +2.3% and +2.1% in the plane and −2.2% along its normal", "values": {"electron_barrier_eV": 0.46, "hole_barrier_eV": 0.24, "work_of_separation_J_per_m2": 2.41, "shortest_distance_across_A": 2.55, "interface_dipole_eV": -2.12}, "standard_errors": {"electron_barrier_eV": 0.2, "hole_barrier_eV": 0.2, "interface_dipole_eV": 0.2}, "definitions": {"electron_barrier_eV": "The substrate's conduction edge less the Fermi level.", "hole_barrier_eV": "The Fermi level less the substrate's valence edge.", "work_of_separation_J_per_m2": "The energy to part the interface into two relaxed slabs, with the film still strained.", "shortest_distance_across_A": "The shortest distance between an atom of the substrate and one of the film.", "interface_dipole_eV": "How far joining raises the film's levels against the substrate's, from where a common vacuum level puts them.", "standard_errors": "Rough allowances for tied endings, a field in a slab, charge in r²SCAN's bands or a semimetal's gap on the k-mesh. They aren't statistical, and leave out the method's own error."}, "search": ["the learned potential PET-MAD, with D3's dispersion, relaxed 32 placings, and has a work of separation of 2.42 J/m² for this one", "RuSi ends, before relaxing and in one cell of its face, in Si, RuSi at 0.6 Å, Ru₂ at 1.4 Å, RuSi at 2.2 Å", "CaAg ends, before relaxing and in one cell of its face, in CaAg, CaAg at 2.3 Å"], "other_endings": [], "bonding": "shortest distance across 2.55 Å (Ag–Si, the film's atom first); contacts within 1.17 times their covalent radii and 0.7 Å of both atoms' shortest: Ag–Si 6.4 per nm² at 2.55–2.94 Å, Ag–Ru 7.5 per nm² at 2.69–3.32 Å, Ca–Ru 8.5 per nm² at 2.71–3.36 Å, Ca–Si 8.5 per nm² at 2.88–3.33 Å", "structure": {"cell_A": [[4.701, 6.648, 0.0], [-9.402, 6.648, 0.0], [0.0, 0.0, 46.08]], "symbols": "Si Ru Si Ru Ru Ru Si Si Si Ru Si Ru Ru Ru Si Si Si Ru Si Ru Ru Ru Si Si Si Ru Si Ru Ru Ru Si Si Si Ru Si Ru Ru Ru Si Si Si Ru Si Ru Ru Ru Si Si Si Ru Si Ru Ru Ru Si Si Si Ru Si Ru Ru Ru Si Si Si Ru Si Ru Ru Ru Si Si Si Ru Si Ru Ru Ru Si Si Si Ru Si Ru Ru Ru Si Si Si Ru Si Ru Ru Ru Si Si Si Ru Si Ru Ru Ru Si Si Si Ru Si Ru Ru Ru Si Si Si Ru Si Ru Ru Ru Si Si Si Ru Si Ru Ru Ru Si Si Si Ru Si Ru Ru Ru Si Si Si Ru Si Ru Ru Ru Si Si Si Ru Si Ru Ru Ru Si Si Si Ru Si Ru Ru Ru Si Si Si Ru Si Ru Ru Ru Si Si Ca Ag Ca Ag Ca Ag Ca Ag Ca Ag Ca Ag Ca Ag Ca Ag Ca Ag Ca Ag Ca Ag Ca Ag Ca Ag Ca Ag Ca Ag Ca Ag Ca Ag Ca Ag Ca Ag Ca Ag", "substrate_atoms": 168, "positions_from_the_learned_potential_A": [[-1.86, 9.88, 6.51], [-4.18, 9.28, 7.03], [-2.81, 7.29, 7.18], [-5.18, 6.75, 7.78], [-2.8, 11.65, 7.9], [-1.78, 9.07, 8.72], [-5.09, 4.45, 8.44], [-4.26, 8.38, 9.25], [-6.61, 6.61, 9.69], [-4.16, 12.5, 10.29], [-2.75, 10.6, 10.29], [-0.56, 9.98, 11.1], [-2.9, 8.31, 11.18], [-6.49, 5.78, 11.95], [-0.41, 7.73, 11.95], [-4.29, 11.63, 12.53], [-1.94, 9.97, 13.03], [-4.14, 9.17, 13.61], [-2.76, 7.23, 13.61], [-0.56, 6.65, 14.41], [-2.92, 11.63, 14.47], [-1.79, 9.11, 15.27], [-5.11, 4.4, 15.27], [-4.29, 8.31, 15.86], [-1.94, 6.65, 16.35], [-4.14, 12.5, 16.93], [-2.76, 10.56, 16.93], [-0.56, 9.97, 17.73], [-2.92, 8.31, 17.8], [-6.49, 5.78, 18.6], [-0.41, 7.73, 18.6], [-4.29, 11.63, 19.18], [-1.94, 9.97, 19.68], [-4.14, 9.17, 20.26], [-2.76, 7.23, 20.26], [-0.56, 6.65, 21.06], [-2.92, 11.63, 21.12], [-1.79, 9.11, 21.92], [-5.11, 4.4, 21.92], [-4.29, 8.31, 22.5], [-1.94, 6.65, 23.0], [-4.14, 12.5, 23.58], [-2.76, 10.56, 23.58], [-0.54, 9.97, 24.34], [-2.91, 8.3, 24.43], [-6.53, 5.76, 25.23], [-0.4, 7.69, 25.23], [-4.28, 11.68, 25.85], [-1.92, 9.92, 26.24], [-4.13, 9.16, 26.83], [-2.74, 7.18, 26.99], [-0.45, 6.67, 27.59], [-2.87, 11.48, 27.77], [-1.76, 9.01, 28.45], [-5.18, 4.38, 28.46], [-4.22, 8.23, 28.99], [-6.56, 9.88, 6.51], [0.52, 2.63, 7.03], [-7.51, 7.29, 7.18], [4.22, 6.75, 7.78], [1.9, 5.0, 7.9], [-6.48, 9.07, 8.72], [-5.09, 11.1, 8.44], [0.44, 1.73, 9.25], [2.79, 6.61, 9.69], [0.54, 5.86, 10.29], [1.96, 3.95, 10.29], [-5.26, 9.98, 11.1], [-7.6, 8.31, 11.18], [2.92, 5.78, 11.95], [-5.11, 7.73, 11.95], [0.41, 4.99, 12.53], [-6.64, 9.97, 13.03], [0.56, 2.53, 13.61], [-7.46, 7.23, 13.61], [-5.27, 6.65, 14.41], [1.79, 4.99, 14.47], [-6.49, 9.11, 15.27], [-5.11, 11.05, 15.27], [0.41, 1.66, 15.86], [-6.64, 6.65, 16.35], [0.56, 5.85, 16.93], [1.94, 3.91, 16.93], [-5.27, 9.97, 17.73], [-7.62, 8.31, 17.8], [2.92, 5.78, 18.6], [-5.11, 7.73, 18.6], [0.41, 4.99, 19.18], [-6.64, 9.97, 19.68], [0.56, 2.53, 20.26], [-7.46, 7.23, 20.26], [-5.27, 6.65, 21.06], [1.79, 4.99, 21.12], [-6.49, 9.11, 21.92], [-5.11, 11.05, 21.92], [0.41, 1.66, 22.5], [-6.64, 6.65, 23.0], [0.56, 5.85, 23.58], [1.94, 3.91, 23.58], [-5.25, 9.97, 24.36], [-7.62, 8.3, 24.44], [2.9, 5.78, 25.25], [-5.12, 7.68, 25.22], [0.46, 5.02, 25.85], [-6.65, 9.98, 26.26], [0.56, 2.56, 26.85], [-7.51, 7.14, 27.05], [-5.23, 6.6, 27.6], [1.84, 4.89, 27.83], [-6.5, 8.98, 28.41], [-5.18, 10.99, 28.38], [0.48, 1.93, 29.11], [-1.86, 3.23, 6.51], [0.52, 9.28, 7.03], [1.89, 7.29, 7.18], [-0.48, 6.75, 7.78], [-2.8, 5.0, 7.9], [-1.78, 2.42, 8.72], [-0.39, 4.45, 8.44], [0.44, 8.38, 9.25], [-1.91, 6.61, 9.69], [-4.16, 5.86, 10.29], [-2.75, 3.95, 10.29], [-0.56, 3.34, 11.1], [1.8, 8.31, 11.18], [-1.79, 5.78, 11.95], [-0.41, 1.08, 11.95], [-4.29, 4.99, 12.53], [-1.94, 3.32, 13.03], [0.56, 9.17, 13.61], [1.94, 7.23, 13.61], [4.14, 6.65, 14.41], [-2.92, 4.99, 14.47], [-1.79, 2.46, 15.27], [-0.41, 4.4, 15.27], [0.41, 8.31, 15.86], [2.76, 6.65, 16.35], [-4.14, 5.85, 16.93], [-2.76, 3.91, 16.93], [-0.56, 3.32, 17.73], [1.79, 8.31, 17.8], [-1.79, 5.78, 18.6], [-0.41, 1.08, 18.6], [-4.29, 4.99, 19.18], [-1.94, 3.32, 19.68], [0.56, 9.17, 20.26], [1.94, 7.23, 20.26], [4.14, 6.65, 21.06], [-2.92, 4.99, 21.12], [-1.79, 2.46, 21.92], [-0.41, 4.4, 21.92], [0.41, 8.31, 22.5], [2.76, 6.65, 23.0], [-4.14, 5.85, 23.58], [-2.76, 3.91, 23.58], [-0.55, 3.33, 24.36], [1.8, 8.31, 24.43], [-1.8, 5.76, 25.22], [-0.41, 1.05, 25.26], [-4.28, 5.03, 25.84], [-1.94, 3.33, 26.28], [0.58, 9.21, 26.82], [1.97, 7.17, 27.02], [4.23, 6.67, 27.74], [-2.88, 4.93, 27.8], [-1.81, 2.38, 28.49], [-0.51, 4.4, 28.35], [0.56, 8.36, 29.0], [-2.69, 4.19, 39.57], [-5.34, 6.06, 39.57], [-1.24, 10.64, 37.38], [1.41, 8.78, 37.39], [-2.74, 4.24, 35.13], [-5.43, 6.1, 35.13], [-1.17, 10.64, 32.79], [1.05, 8.24, 32.5], [-2.81, 3.79, 30.7], [-4.85, 6.13, 30.42], [-3.86, 12.5, 39.57], [2.88, 7.72, 39.57], [2.29, 5.65, 37.38], [-4.47, 10.44, 37.39], [-3.91, 12.55, 35.13], [2.8, 7.77, 35.13], [2.32, 5.62, 33.03], [-4.33, 10.65, 32.92], [-8.04, 6.11, 30.29], [2.45, 6.74, 30.08], [-0.34, 7.51, 39.57], [-2.99, 9.38, 39.57], [-3.59, 7.31, 37.38], [-0.94, 5.45, 37.39], [-0.39, 7.56, 35.13], [-3.08, 9.43, 35.13], [-3.66, 7.41, 32.98], [-0.89, 5.38, 32.84], [-1.54, 6.91, 30.31], [-3.13, 9.8, 30.63], [-6.21, 9.18, 39.57], [0.53, 4.4, 39.57], [-0.06, 2.33, 37.38], [-6.82, 7.12, 37.39], [-6.26, 9.23, 35.13], [0.45, 4.44, 35.13], [-0.22, 2.19, 32.65], [-6.77, 7.03, 32.86], [-6.3, 9.45, 31.0], [0.64, 4.59, 30.6]], "relaxed_positions_A": [[-1.86, 9.88, 6.51], [-4.18, 9.28, 7.03], [-2.81, 7.29, 7.18], [-5.18, 6.75, 7.78], [-2.8, 11.65, 7.9], [-1.78, 9.07, 8.72], [-5.09, 4.45, 8.44], [-4.26, 8.38, 9.25], [-6.61, 6.61, 9.69], [-4.16, 12.5, 10.29], [-2.75, 10.6, 10.29], [-0.56, 9.98, 11.1], [-2.9, 8.31, 11.18], [-6.49, 5.78, 11.95], [-0.41, 7.73, 11.95], [-4.29, 11.63, 12.53], [-1.94, 9.97, 13.03], [-4.14, 9.17, 13.61], [-2.76, 7.23, 13.61], [-0.56, 6.65, 14.41], [-2.92, 11.63, 14.47], [-1.79, 9.11, 15.27], [-5.11, 4.4, 15.27], [-4.29, 8.31, 15.86], [-1.94, 6.65, 16.35], [-4.14, 12.5, 16.93], [-2.76, 10.56, 16.93], [-0.56, 9.97, 17.73], [-2.92, 8.31, 17.8], [-6.49, 5.78, 18.6], [-0.41, 7.73, 18.6], [-4.29, 11.63, 19.18], [-1.94, 9.97, 19.68], [-4.14, 9.17, 20.26], [-2.76, 7.23, 20.26], [-0.56, 6.65, 21.06], [-2.92, 11.63, 21.12], [-1.79, 9.11, 21.92], [-5.11, 4.4, 21.92], [-4.29, 8.31, 22.5], [-1.94, 6.65, 23.0], [-4.14, 12.5, 23.58], [-2.76, 10.56, 23.58], [-0.55, 9.97, 24.34], [-2.91, 8.3, 24.42], [-6.51, 5.77, 25.23], [-0.4, 7.69, 25.23], [-4.29, 11.67, 25.86], [-1.93, 9.92, 26.26], [-4.14, 9.13, 26.85], [-2.74, 7.18, 27.03], [-0.45, 6.66, 27.58], [-2.89, 11.5, 27.74], [-1.76, 9.06, 28.47], [-5.15, 4.37, 28.51], [-4.24, 8.26, 29.05], [-6.56, 9.88, 6.51], [0.52, 2.63, 7.03], [-7.51, 7.29, 7.18], [4.22, 6.75, 7.78], [1.9, 5.0, 7.9], [-6.48, 9.07, 8.72], [-5.09, 11.1, 8.44], [0.44, 1.73, 9.25], [2.79, 6.61, 9.69], [0.54, 5.86, 10.29], [1.96, 3.95, 10.29], [-5.26, 9.98, 11.1], [-7.6, 8.31, 11.18], [2.92, 5.78, 11.95], [-5.11, 7.73, 11.95], [0.41, 4.99, 12.53], [-6.64, 9.97, 13.03], [0.56, 2.53, 13.61], [-7.46, 7.23, 13.61], [-5.27, 6.65, 14.41], [1.79, 4.99, 14.47], [-6.49, 9.11, 15.27], [-5.11, 11.05, 15.27], [0.41, 1.66, 15.86], [-6.64, 6.65, 16.35], [0.56, 5.85, 16.93], [1.94, 3.91, 16.93], [-5.27, 9.97, 17.73], [-7.62, 8.31, 17.8], [2.92, 5.78, 18.6], [-5.11, 7.73, 18.6], [0.41, 4.99, 19.18], [-6.64, 9.97, 19.68], [0.56, 2.53, 20.26], [-7.46, 7.23, 20.26], [-5.27, 6.65, 21.06], [1.79, 4.99, 21.12], [-6.49, 9.11, 21.92], [-5.11, 11.05, 21.92], [0.41, 1.66, 22.5], [-6.64, 6.65, 23.0], [0.56, 5.85, 23.58], [1.94, 3.91, 23.58], [-5.26, 9.98, 24.36], [-7.61, 8.31, 24.43], [2.91, 5.79, 25.24], [-5.11, 7.68, 25.24], [0.44, 5.01, 25.86], [-6.62, 9.98, 26.29], [0.58, 2.55, 26.86], [-7.48, 7.16, 27.07], [-5.25, 6.61, 27.68], [1.85, 4.92, 27.79], [-6.48, 9.08, 28.49], [-5.14, 11.05, 28.49], [0.44, 1.87, 29.13], [-1.86, 3.23, 6.51], [0.52, 9.28, 7.03], [1.89, 7.29, 7.18], [-0.48, 6.75, 7.78], [-2.8, 5.0, 7.9], [-1.78, 2.42, 8.72], [-0.39, 4.45, 8.44], [0.44, 8.38, 9.25], [-1.91, 6.61, 9.69], [-4.16, 5.86, 10.29], [-2.75, 3.95, 10.29], [-0.56, 3.34, 11.1], [1.8, 8.31, 11.18], [-1.79, 5.78, 11.95], [-0.41, 1.08, 11.95], [-4.29, 4.99, 12.53], [-1.94, 3.32, 13.03], [0.56, 9.17, 13.61], [1.94, 7.23, 13.61], [4.14, 6.65, 14.41], [-2.92, 4.99, 14.47], [-1.79, 2.46, 15.27], [-0.41, 4.4, 15.27], [0.41, 8.31, 15.86], [2.76, 6.65, 16.35], [-4.14, 5.85, 16.93], [-2.76, 3.91, 16.93], [-0.56, 3.32, 17.73], [1.79, 8.31, 17.8], [-1.79, 5.78, 18.6], [-0.41, 1.08, 18.6], [-4.29, 4.99, 19.18], [-1.94, 3.32, 19.68], [0.56, 9.17, 20.26], [1.94, 7.23, 20.26], [4.14, 6.65, 21.06], [-2.92, 4.99, 21.12], [-1.79, 2.46, 21.92], [-0.41, 4.4, 21.92], [0.41, 8.31, 22.5], [2.76, 6.65, 23.0], [-4.14, 5.85, 23.58], [-2.76, 3.91, 23.58], [-0.55, 3.33, 24.36], [1.8, 8.31, 24.42], [-1.81, 5.76, 25.21], [-0.39, 1.05, 25.28], [-4.29, 5.02, 25.87], [-1.95, 3.35, 26.27], [0.57, 9.19, 26.81], [1.97, 7.19, 27.02], [4.24, 6.67, 27.72], [-2.89, 4.93, 27.8], [-1.81, 2.41, 28.46], [-0.5, 4.39, 28.34], [0.53, 8.35, 29.03], [-2.46, 4.27, 39.64], [-5.11, 6.14, 39.64], [-1.01, 10.72, 37.45], [1.64, 8.86, 37.46], [-2.51, 4.32, 35.2], [-5.2, 6.19, 35.2], [-1.0, 10.66, 32.81], [0.58, 7.9, 32.12], [-2.63, 3.58, 30.86], [-4.56, 6.05, 30.44], [-3.64, 12.58, 39.64], [3.11, 7.8, 39.64], [2.51, 5.73, 37.45], [-4.24, 10.52, 37.46], [-3.69, 12.63, 35.2], [3.02, 7.85, 35.2], [2.5, 5.76, 33.02], [-4.13, 10.73, 33.01], [-7.72, 6.17, 30.24], [2.43, 6.71, 30.02], [-0.11, 7.59, 39.64], [-2.76, 9.46, 39.64], [-3.36, 7.39, 37.45], [-0.71, 5.53, 37.46], [-0.16, 7.65, 35.2], [-2.85, 9.51, 35.2], [-3.42, 7.46, 33.03], [-0.63, 5.38, 32.85], [-1.57, 6.74, 30.22], [-3.07, 9.84, 30.68], [-5.99, 9.26, 39.64], [0.76, 4.48, 39.64], [0.16, 2.41, 37.45], [-6.59, 7.2, 37.46], [-6.04, 9.31, 35.2], [0.67, 4.52, 35.2], [0.11, 2.25, 32.84], [-6.55, 7.01, 32.93], [-6.1, 9.42, 31.15], [0.82, 4.41, 30.56]], "largest_force_eV_per_A": 0.062}, "notes_on_the_results": {"warnings": ["Alone, the slab of RuSi has states deep in its gap, as a face that isn't fully reconstructed does. Its bare levels, the dipole and the work may therefore be far from a real surface's, and so may the line-up where the crystals hardly bond.", "The Fermi level has reached r²SCAN's own valence band, whose carriers hold it back, so the barriers are less sure. The edges are read just behind the relaxed atoms.", "The joined cell has rearranged, moving an atom of Ca in CaAg by 1.7 Å, and another search could end elsewhere."]}, "run_times": ["structure search with the learned potential PET-MAD and D3 (208 atoms): 383 s on 16 vCPUs (AMD EPYC).", "r²SCAN+rVV10 potentials and edges of a bulk crystal in our DFT code (8 atoms): 6 s on 16 vCPUs (AMD EPYC).", "HSE06 band edges of a bulk crystal in our DFT code (8 atoms): 9 s on 16 vCPUs (AMD EPYC).", "r²SCAN+rVV10 relaxation of a slab in our DFT code, 2 runs (168 to 208 atoms): 321 to 932 s each on 16 vCPUs (AMD EPYC).", "r²SCAN+rVV10 single point of a slab in our DFT code (208 atoms): 529 s on 60 vCPUs (Intel Xeon).", "r²SCAN+rVV10 single point of a slab in our DFT code, 2 runs (40 to 168 atoms): 17 to 518 s each on 16 vCPUs (AMD EPYC).", "r²SCAN+rVV10 relaxation of a slab in our DFT code (40 atoms): 89 s on 16 vCPUs (AMD EPYC)."]}